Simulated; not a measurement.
{"material": "F-43m LuNiSb(110) on R-3m RbHoSe₂(10-14)", "family": "junctions of semiconductors and insulators", "design": {"substrate": "RbHoSe2", "film": "LuNiSb", "fit": 1}, "method": "One abrupt interface between two stoichiometric slabs in vacuum, at 0 K, with the film strained to the substrate. Indices are on the axes of each space group's standard setting. Each crystal was relaxed beforehand in r²SCAN+rVV10 in VASP. The learned potential PET-MAD ranked its faces and endings, and with D3 chose the arrangement, and but for magnetic metals and some other magnets set the film's thinning and inner displacements and each slab's far face, which DFT holds as they are. r²SCAN+rVV10 in our DFT code (PAW, 480 eV, dipole correction) relaxed up to 6 Å on each side of the interface, and the same atoms of each slab alone, for up to three pairs of endings. The values are those of the pair with the highest work of separation less the cost of its two cuts, which is the potential's less what the bare slabs gain in DFT. Band edges are those of the unstrained bulk crystals in HSE06, plus any spin–orbit shift from r²SCAN in VASP, lined up by the atoms' potentials in each slab's middle, and followed to the interface along any field there.", "check_against_measurements": {"summary": "The valence offsets were compared with published measurements on 103 pairs, whatever face was measured, and the conduction offsets on 40, many of them derived from measured gaps. They were 0.91 and 0.93 eV off (root mean square). Half of the valence offsets were within 0.38 eV, but 19 missed by over 1 eV, and the worst by 3.9 eV. Sorted afterwards, those with a face that is said to be made neutral by a partly filled plane, or with a warning of a field, did no better than predicting no change, and those with a gap of over 6 eV were about 1.2 eV off. The work and the dipole are unchecked. About a fifth of the library was added after this comparison: most of its magnets, ordered alloys and semimetals, every crystal of over 24 atoms, and those with Pr, Nd or a noble gas.", "properties": {"valence offset": {"bar": "missed, with a mean error in a change of 0.92 eV, against a bar of 0.35 and 1.76 for predicting no change", "least_change_taken_as_resolved": "0.95 eV"}, "conduction offset": {"bar": "missed, with a mean error in a change of 0.70 eV, against a bar of 0.35 and 1.42 for predicting no change", "least_change_taken_as_resolved": "0.95 eV"}}}, "known_limit": "Where our DFT code holds a lanthanide's 4f shell in the core, it uses pslibrary's PAW files with an added f projector. That projector was set by agreement with VASP, so a repeat in VASP isn't wholly independent.", "warnings": ["The 4f electrons of Ho and Lu are held in the core, as for a trivalent atom, by pslibrary's PAW files with an added f projector that was set by agreement with VASP.", "Nothing tests how far the two crystals would react in time, or whether this interface could be grown. Other faces, endings or oxygen contents can give very different values."], "caution": "Some of these results are doubtful; see the notes after them.", "substrate": {"formula": "RbHoSe2", "space_group": "R-3m", "lattice_lengths_A": [4.176, 4.176, 23.696], "face": "(10-14)", "cells_in_the_ending": 1, "outer_planes_before_relaxing": "RbHoSe, Se at 0.4 Å", "on_the_relaxed_bare_face": "each element's outermost atom lies at a depth of 0.0 Å for Rb, 0.0 Å for Se and 0.5 Å for Ho", "hse06_gap_eV": 2.56, "r2scan_rvv10_gap_without_spin_orbit_coupling_eV": 2.26, "spin_orbit_coupling_included": true, "bare_ionisation_energy_eV": 4.82, "bare_electron_affinity_eV": 2.26}, "film": {"formula": "LuNiSb", "space_group": "F-43m", "lattice_lengths_A": [6.199, 6.199, 6.199], "face": "(110)", "cells_in_the_ending": 1, "outer_planes_before_relaxing": "LuNiSb, LuNiSb at 2.2 Å", "on_the_relaxed_bare_face": "each element's outermost atom lies at a depth of 0.0 Å for Sb, 0.1 Å for Lu and 0.3 Å for Ni", "note": "The lattice lengths are the unstrained crystal's, and the bare levels the strained film's.", "hse06_gap_eV": 0.34, "r2scan_rvv10_gap_without_spin_orbit_coupling_eV": 0.32, "spin_orbit_coupling_included": true, "bare_ionisation_energy_eV": 3.74, "bare_electron_affinity_eV": 3.39}, "fit": "3 cells of LuNiSb(110) on 2 of RbHoSe₂(10-14), with [1-10] along [1-210], in 77.3 Å² and 147 atoms; the film is strained by −0.5% and −4.7% in the plane and +2.2% along its normal", "values": {"valence_offset_eV": 1.74, "conduction_offset_eV": -0.48, "work_of_separation_J_per_m2": 0.76, "shortest_distance_across_A": 2.84, "interface_dipole_eV": 0.66, "alignment": "straddling (type I), with the lower conduction edge in LuNiSb and the higher valence edge in LuNiSb"}, "standard_errors": {}, "definitions": {"valence_offset_eV": "The film's valence edge less the substrate's.", "conduction_offset_eV": "The film's conduction edge less the substrate's.", "work_of_separation_J_per_m2": "The energy to part the interface into two relaxed slabs, with the film still strained.", "shortest_distance_across_A": "The shortest distance between an atom of the substrate and one of the film.", "interface_dipole_eV": "How far joining raises the film's levels against the substrate's, from where a common vacuum level puts them."}, "search": ["the learned potential PET-MAD, with D3's dispersion, relaxed 32 placings, and has a work of separation of 0.85 J/m² for this one", "RbHoSe₂ ends, before relaxing and in one cell of its face, in RbHoSe, Se at 0.4 Å", "LuNiSb ends, before relaxing and in one cell of its face, in LuNiSb, LuNiSb at 2.2 Å", "the potential has no spin, and was given Y in place of Ho"], "other_endings": [], "bonding": "shortest distance across 2.84 Å (Lu–Se, the film's atom first); contacts within 1.17 times their covalent radii and 0.7 Å of both atoms' shortest: Lu–Se 3.9 per nm² at 2.84–2.92 Å, Ni–Ho 2.6 per nm² at 3.27–3.45 Å, Ni–Rb 1.3 per nm² at 3.29 Å, Sb–Ho 2.6 per nm² at 3.40 Å, Sb–Rb 5.2 per nm² at 3.81–3.95 Å", "structure": {"cell_A": [[4.176, 0.0, 0.0], [0.0, 18.509, 0.0], [0.0, 0.0, 56.0]], "symbols": "Se Rb Ho Se Se Rb Ho Se Se Rb Ho Se Se Rb Ho Se Se Rb Ho Se Se Rb Ho Se Se Rb Ho Se Se Rb Ho Se Se Rb Ho Se Se Rb Ho Se Se Rb Ho Se Se Rb Ho Se Lu Ni Sb Lu Ni Sb Lu Ni Sb Lu Ni Sb Lu Ni Sb Lu Ni Sb Lu Ni Sb Lu Ni Sb Lu Ni Sb Lu Ni Sb Lu Ni Sb Lu Ni Sb Lu Ni Sb Lu Ni Sb Lu Ni Sb Lu Ni Sb Lu Ni Sb Lu Ni Sb Lu Ni Sb Lu Ni Sb Lu Ni Sb Lu Ni Sb Lu Ni Sb Lu Ni Sb Lu Ni Sb Lu Ni Sb Lu Ni Sb Lu Ni Sb Lu Ni Sb Lu Ni Sb Lu Ni Sb Lu Ni Sb Lu Ni Sb", "substrate_atoms": 48, "positions_from_the_learned_potential_A": [[0.0, 2.47, 7.36], [2.09, 8.98, 7.35], [2.09, 4.28, 7.85], [4.18, 6.29, 7.81], [2.09, 4.35, 10.61], [0.0, 1.65, 10.68], [4.17, 6.36, 10.7], [2.09, 8.29, 10.91], [4.18, 6.27, 13.61], [2.09, 3.6, 13.83], [2.09, 8.23, 13.83], [0.0, 0.93, 14.05], [2.09, 8.16, 16.7], [0.0, 5.49, 16.92], [0.0, 0.86, 16.92], [2.09, 2.81, 17.14], [0.0, 0.75, 19.75], [2.09, 7.36, 20.07], [2.09, 2.72, 19.91], [0.0, 4.71, 20.12], [2.09, 2.57, 22.65], [0.0, 0.23, 23.18], [0.0, 4.38, 22.94], [2.09, 6.26, 23.37], [0.0, 11.72, 7.36], [2.09, 18.23, 7.35], [2.09, 13.54, 7.85], [4.18, 15.54, 7.81], [2.09, 13.61, 10.61], [0.0, 10.91, 10.68], [4.17, 15.62, 10.7], [2.09, 17.54, 10.91], [4.18, 15.53, 13.61], [2.09, 12.85, 13.83], [2.09, 17.48, 13.83], [0.0, 10.18, 14.05], [2.09, 17.41, 16.7], [-0.0, 14.74, 16.92], [0.0, 10.11, 16.92], [2.09, 12.06, 17.14], [0.0, 10.06, 19.87], [2.09, 16.61, 20.04], [2.09, 12.03, 20.17], [4.18, 13.95, 20.54], [2.09, 12.0, 23.2], [0.01, 9.07, 23.19], [4.17, 14.16, 23.6], [2.09, 16.18, 23.33], [2.09, 5.02, 48.57], [0.0, 9.56, 48.37], [2.09, 8.06, 48.65], [0.0, 8.07, 46.31], [2.09, 6.49, 46.29], [4.18, 4.97, 46.3], [2.09, 4.99, 44.06], [0.0, 9.59, 44.06], [2.09, 8.03, 44.06], [0.0, 8.08, 41.83], [2.09, 6.5, 41.83], [0.0, 4.95, 41.83], [2.09, 11.16, 39.59], [0.0, 9.59, 39.59], [2.09, 8.04, 39.59], [0.0, 8.08, 37.35], [2.09, 6.5, 37.35], [0.0, 4.95, 37.35], [2.09, 4.99, 35.11], [0.0, 9.59, 35.11], [2.09, 8.04, 35.11], [0.0, 8.08, 32.87], [2.09, 6.5, 32.87], [0.0, 4.95, 32.87], [2.09, 4.99, 30.6], [0.0, 9.59, 30.66], [2.09, 8.03, 30.66], [0.0, 8.08, 28.45], [2.09, 6.49, 28.39], [0.0, 4.96, 28.31], [2.09, 5.09, 25.95], [4.17, 9.63, 26.4], [2.09, 8.19, 26.27], [2.09, 11.19, 48.57], [0.0, 15.73, 48.37], [2.09, 14.23, 48.65], [0.0, 14.24, 46.31], [2.09, 12.66, 46.29], [4.18, 11.14, 46.3], [2.09, 11.16, 44.06], [0.0, 15.76, 44.06], [2.09, 14.2, 44.06], [0.0, 14.25, 41.83], [2.09, 12.67, 41.83], [0.0, 11.12, 41.83], [2.09, 17.33, 39.59], [0.0, 15.76, 39.59], [2.09, 14.21, 39.59], [0.0, 14.25, 37.35], [2.09, 12.67, 37.35], [0.0, 11.12, 37.35], [2.09, 11.16, 35.11], [0.0, 15.76, 35.11], [2.09, 14.21, 35.11], [0.0, 14.25, 32.87], [2.09, 12.67, 32.87], [0.0, 11.12, 32.87], [2.09, 11.16, 30.63], [0.0, 15.77, 30.66], [2.09, 14.21, 30.67], [0.0, 14.26, 28.47], [2.09, 12.66, 28.44], [0.0, 11.18, 28.39], [2.09, 11.24, 25.96], [0.0, 15.68, 26.36], [2.09, 14.17, 26.26], [2.09, 17.36, 48.57], [0.0, 3.39, 48.37], [2.09, 1.89, 48.65], [0.0, 1.9, 46.31], [2.09, 0.32, 46.29], [4.18, 17.31, 46.3], [2.09, 17.33, 44.06], [0.0, 3.42, 44.06], [2.09, 1.86, 44.06], [0.0, 1.91, 41.83], [2.09, 0.33, 41.83], [0.0, 17.29, 41.83], [2.09, 4.99, 39.59], [0.0, 3.42, 39.59], [2.09, 1.87, 39.59], [0.0, 1.91, 37.35], [2.09, 0.33, 37.35], [0.0, 17.29, 37.35], [2.09, 17.33, 35.11], [0.0, 3.42, 35.11], [2.09, 1.87, 35.11], [0.0, 1.91, 32.87], [2.09, 0.33, 32.87], [0.0, 17.29, 32.87], [2.09, 17.34, 30.62], [0.0, 3.41, 30.61], [2.09, 1.86, 30.61], [0.0, 1.91, 28.33], [2.09, 0.32, 28.37], [0.0, 17.32, 28.36], [2.09, 17.23, 26.0], [4.18, 3.46, 26.16], [2.09, 1.85, 26.08]], "relaxed_positions_A": [[0.0, 2.47, 7.36], [2.09, 8.98, 7.35], [2.09, 4.28, 7.85], [4.18, 6.29, 7.81], [2.09, 4.35, 10.61], [0.0, 1.65, 10.68], [4.17, 6.36, 10.7], [2.09, 8.29, 10.91], [4.18, 6.27, 13.61], [2.09, 3.6, 13.83], [2.09, 8.23, 13.83], [0.0, 0.93, 14.05], [2.09, 8.16, 16.7], [0.0, 5.49, 16.92], [0.0, 0.86, 16.92], [2.09, 2.81, 17.14], [0.0, 0.75, 19.73], [2.09, 7.35, 20.04], [2.09, 2.69, 19.89], [0.0, 4.68, 20.1], [2.09, 2.57, 22.62], [0.0, 0.21, 23.15], [0.0, 4.38, 22.86], [2.09, 6.21, 23.34], [0.0, 11.72, 7.36], [2.09, 18.23, 7.35], [2.09, 13.54, 7.85], [4.18, 15.54, 7.81], [2.09, 13.61, 10.61], [0.0, 10.91, 10.68], [4.17, 15.62, 10.7], [2.09, 17.54, 10.91], [4.18, 15.53, 13.61], [2.09, 12.85, 13.83], [2.09, 17.48, 13.83], [0.0, 10.18, 14.05], [2.09, 17.41, 16.7], [0.0, 14.74, 16.92], [0.0, 10.11, 16.92], [2.09, 12.06, 17.14], [0.0, 10.06, 19.84], [2.09, 16.6, 20.04], [2.09, 12.0, 20.15], [4.18, 13.91, 20.54], [2.09, 11.91, 23.14], [0.0, 9.02, 23.17], [4.18, 14.04, 23.53], [2.09, 16.11, 23.36], [2.09, 5.03, 48.53], [0.0, 9.57, 48.33], [2.09, 8.07, 48.61], [-0.0, 8.08, 46.28], [2.09, 6.5, 46.25], [4.17, 4.98, 46.26], [2.09, 5.0, 44.02], [0.0, 9.6, 44.03], [2.09, 8.05, 44.03], [0.0, 8.09, 41.79], [2.09, 6.51, 41.79], [0.0, 4.97, 41.79], [2.09, 11.17, 39.55], [0.0, 9.6, 39.55], [2.09, 8.05, 39.55], [0.0, 8.09, 37.31], [2.09, 6.51, 37.31], [0.0, 4.97, 37.31], [2.09, 5.0, 35.07], [0.0, 9.6, 35.07], [2.09, 8.05, 35.07], [0.0, 8.09, 32.83], [2.09, 6.51, 32.83], [0.0, 4.97, 32.83], [2.09, 4.99, 30.56], [0.0, 9.61, 30.63], [2.09, 8.05, 30.63], [0.0, 8.09, 28.43], [2.09, 6.49, 28.36], [0.0, 5.0, 28.28], [2.09, 5.09, 25.95], [4.18, 9.66, 26.4], [2.09, 8.24, 26.26], [2.09, 11.2, 48.53], [0.0, 15.74, 48.33], [2.09, 14.24, 48.61], [-0.0, 14.25, 46.28], [2.09, 12.67, 46.25], [4.17, 11.15, 46.26], [2.09, 11.17, 44.02], [0.0, 15.77, 44.03], [2.09, 14.22, 44.03], [0.0, 14.26, 41.79], [2.09, 12.68, 41.79], [0.0, 11.13, 41.79], [2.09, 17.34, 39.55], [0.0, 15.77, 39.55], [2.09, 14.22, 39.55], [0.0, 14.26, 37.31], [2.09, 12.68, 37.31], [0.0, 11.13, 37.31], [2.09, 11.17, 35.07], [0.0, 15.77, 35.07], [2.09, 14.22, 35.07], [0.0, 14.26, 32.83], [2.09, 12.68, 32.83], [0.0, 11.13, 32.83], [2.09, 11.16, 30.6], [0.0, 15.78, 30.63], [2.09, 14.21, 30.63], [0.0, 14.28, 28.42], [2.09, 12.68, 28.4], [0.0, 11.2, 28.36], [2.09, 11.25, 25.97], [0.0, 15.7, 26.34], [2.09, 14.2, 26.2], [2.09, 17.37, 48.53], [0.0, 3.4, 48.33], [2.09, 1.9, 48.61], [-0.0, 1.91, 46.28], [2.09, 0.33, 46.25], [4.17, 17.32, 46.26], [2.09, 17.34, 44.02], [0.0, 3.43, 44.03], [2.09, 1.88, 44.03], [0.0, 1.92, 41.79], [2.09, 0.34, 41.79], [0.0, 17.3, 41.79], [2.09, 5.0, 39.55], [0.0, 3.43, 39.55], [2.09, 1.88, 39.55], [0.0, 1.92, 37.31], [2.09, 0.34, 37.31], [0.0, 17.3, 37.31], [2.09, 17.34, 35.07], [0.0, 3.43, 35.07], [2.09, 1.88, 35.07], [0.0, 1.92, 32.83], [2.09, 0.34, 32.83], [0.0, 17.3, 32.83], [2.09, 17.34, 30.59], [0.0, 3.43, 30.59], [2.09, 1.87, 30.58], [0.0, 1.94, 28.32], [2.09, 0.31, 28.37], [0.0, 17.35, 28.34], [2.09, 17.26, 26.05], [4.18, 3.45, 26.19], [2.09, 1.86, 26.06]], "largest_force_eV_per_A": 0.047}, "notes_on_the_results": {"warnings": ["The joined cell has next to no gap in r²SCAN, so the offsets depend on how the states there are filled."]}, "run_times": ["structure search with the learned potential PET-MAD and D3 (147 atoms): 236 s on 16 vCPUs (AMD EPYC).", "r²SCAN+rVV10 potentials and edges of a bulk crystal in our DFT code (4 atoms): 6 s on 16 vCPUs (AMD EPYC).", "HSE06 band edges of a bulk crystal in our DFT code, 2 runs (3 to 4 atoms): 20 to 75 s each on 16 vCPUs (AMD EPYC).", "r²SCAN+rVV10 potentials and edges of a bulk crystal in our DFT code (3 atoms): 5 s on 16 vCPUs (AMD EPYC).", "r²SCAN+rVV10 relaxation of a slab in our DFT code, 2 runs (99 to 147 atoms): 2,927 to 9,028 s each on 16 vCPUs (AMD EPYC, Intel Xeon).", "r²SCAN+rVV10 single point of a slab in our DFT code (147 atoms): 1,213 s on 60 vCPUs (AMD EPYC).", "r²SCAN+rVV10 relaxation of a slab in our DFT code (48 atoms): 100 s on 16 vCPUs (AMD EPYC).", "r²SCAN+rVV10 single point of a slab in our DFT code (48 atoms): 54 s on 16 vCPUs (AMD EPYC).", "r²SCAN+rVV10 single point of a slab in our DFT code (99 atoms): 1,490 s on 16 vCPUs (Intel Xeon)."]}